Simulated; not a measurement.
{"series": "Paramagnetic pairs with an interstitial H in crystalline InGaZnO₄, with Ga and Zn ordered in rows, at the charge 0", "what_changes": "its partner (a small v is a vacancy)", "about": "These values are gathered from the members' own records, and the series may have further members that aren't given here. A pair of members is compared in the methods that have both. The methods disagree on it if two put it in opposite orders, each by more than any stated margin, and it's otherwise too close to tell if one is within that margin. Signs are counted likewise. A percentage is null where the mean size is within the margin. Agreement between methods doesn't show that they're right.", "quantities": [{"quantity": "the principal hyperfine coupling of ⁶⁹Ga, for the shell and along the axis where it's largest in HSE06, in MHz", "methods_and_checks": ["These are calculated by DFT in VASP, in HSE06, a dielectric-dependent PBE0, r²SCAN and PBEsol, all at HSE06's static structure, with no spin–orbit coupling. Even in the hybrids, a small isotropic part can be off by tens of per cent or more for that reason, as each record's tests on radicals show. Each cell has one k-point. For the same spin density a coupling goes as 1/S. Against measured couplings, HSE06's median error in size was 7% for nuclei other than transition-metal guests' own, which passed our check, and 39% for those, which missed it: d³ and d⁵ ions were too small, and the d⁷ and d⁸ ions of Co, Ni and Cu too large."], "members": [{"member": "O_i, S = 1/2", "note": "never the lowest charge", "HSE06": -75.7, "DD-PBE0": -75.3, "r²SCAN": -72.3, "PBEsol": -53.9}, {"member": "v_Zn, S = 1/2", "note": "never the lowest charge", "HSE06": -95.7, "DD-PBE0": -94.9, "r²SCAN": -94.6, "PBEsol": -81.3}], "agreement": {"margin": 1.0, "all methods": {"on_each_member's_sign": {"agree": 2, "disagree": 0}, "on_each_pair's_order": {"agree": 1, "disagree": 0}}, "DD-PBE0 against HSE06": {"on_each_member's_sign": {"agree": 2, "disagree": 0}, "on_each_pair's_order": {"agree": 1, "disagree": 0}, "mean_difference": 0.6, "mean_absolute_difference_as_percent_of_the_mean_size": 0.7, "mean_absolute_difference_in_changes_between_members_as_percent_of_their_mean_size": 2.0}, "r²SCAN against HSE06": {"on_each_member's_sign": {"agree": 2, "disagree": 0}, "on_each_pair's_order": {"agree": 1, "disagree": 0}, "mean_difference": 2.25, "mean_absolute_difference_as_percent_of_the_mean_size": 2.6, "mean_absolute_difference_in_changes_between_members_as_percent_of_their_mean_size": 11.5}, "PBEsol against HSE06": {"on_each_member's_sign": {"agree": 2, "disagree": 0}, "on_each_pair's_order": {"agree": 1, "disagree": 0}, "mean_difference": 18.1, "mean_absolute_difference_as_percent_of_the_mean_size": 21.1, "mean_absolute_difference_in_changes_between_members_as_percent_of_their_mean_size": 37.0}}}, {"quantity": "the principal hyperfine coupling of ¹¹⁵In, for the shell and along the axis where it's largest in HSE06, in MHz", "methods_and_checks": ["These are calculated by DFT in VASP, in HSE06, a dielectric-dependent PBE0, r²SCAN and PBEsol, all at HSE06's static structure, with no spin–orbit coupling. Even in the hybrids, a small isotropic part can be off by tens of per cent or more for that reason, as each record's tests on radicals show. Each cell has one k-point. For the same spin density a coupling goes as 1/S. Against measured couplings, HSE06's median error in size was 7% for nuclei other than transition-metal guests' own, which passed our check, and 39% for those, which missed it: d³ and d⁵ ions were too small, and the d⁷ and d⁸ ions of Co, Ni and Cu too large."], "members": [{"member": "O_i, S = 1/2", "note": "never the lowest charge", "HSE06": -5.7, "DD-PBE0": -5.61, "r²SCAN": -6.85, "PBEsol": -6.73}, {"member": "v_Zn, S = 1/2", "note": "never the lowest charge", "HSE06": -21.3, "DD-PBE0": -20.8, "r²SCAN": -19.2, "PBEsol": -19.6}], "agreement": {"margin": 1.0, "all methods": {"on_each_member's_sign": {"agree": 2, "disagree": 0}, "on_each_pair's_order": {"agree": 1, "disagree": 0}}, "DD-PBE0 against HSE06": {"on_each_member's_sign": {"agree": 2, "disagree": 0}, "on_each_pair's_order": {"agree": 1, "disagree": 0}, "mean_difference": 0.295, "mean_absolute_difference_as_percent_of_the_mean_size": 2.2, "mean_absolute_difference_in_changes_between_members_as_percent_of_their_mean_size": 2.6}, "r²SCAN against HSE06": {"on_each_member's_sign": {"agree": 2, "disagree": 0}, "on_each_pair's_order": {"agree": 1, "disagree": 0}, "mean_difference": 0.475, "mean_absolute_difference_as_percent_of_the_mean_size": 12.0, "mean_absolute_difference_in_changes_between_members_as_percent_of_their_mean_size": 20.8}, "PBEsol against HSE06": {"on_each_member's_sign": {"agree": 2, "disagree": 0}, "on_each_pair's_order": {"agree": 1, "disagree": 0}, "mean_difference": 0.335, "mean_absolute_difference_as_percent_of_the_mean_size": 10.1, "mean_absolute_difference_in_changes_between_members_as_percent_of_their_mean_size": 17.5}}}, {"quantity": "the principal hyperfine coupling of ¹⁷O, for the shell and along the axis where it's largest in HSE06, in MHz", "methods_and_checks": ["These are calculated by DFT in VASP, in HSE06, a dielectric-dependent PBE0, r²SCAN and PBEsol, all at HSE06's static structure, with no spin–orbit coupling. Even in the hybrids, a small isotropic part can be off by tens of per cent or more for that reason, as each record's tests on radicals show. Each cell has one k-point. For the same spin density a coupling goes as 1/S. Against measured couplings, HSE06's median error in size was 7% for nuclei other than transition-metal guests' own, which passed our check, and 39% for those, which missed it: d³ and d⁵ ions were too small, and the d⁷ and d⁸ ions of Co, Ni and Cu too large."], "members": [{"member": "O_i, S = 1/2", "note": "never the lowest charge", "HSE06": -258.0, "DD-PBE0": -257.0, "r²SCAN": -271.0, "PBEsol": -186.0}, {"member": "v_Zn, S = 1/2", "note": "never the lowest charge", "HSE06": -305.0, "DD-PBE0": -305.0, "r²SCAN": -330.0, "PBEsol": -191.0}], "agreement": {"margin": 1.0, "all methods": {"on_each_member's_sign": {"agree": 2, "disagree": 0}, "on_each_pair's_order": {"agree": 1, "disagree": 0}}, "DD-PBE0 against HSE06": {"on_each_member's_sign": {"agree": 2, "disagree": 0}, "on_each_pair's_order": {"agree": 1, "disagree": 0}, "mean_difference": 0.5, "mean_absolute_difference_as_percent_of_the_mean_size": 0.2, "mean_absolute_difference_in_changes_between_members_as_percent_of_their_mean_size": 2.1}, "r²SCAN against HSE06": {"on_each_member's_sign": {"agree": 2, "disagree": 0}, "on_each_pair's_order": {"agree": 1, "disagree": 0}, "mean_difference": -19.0, "mean_absolute_difference_as_percent_of_the_mean_size": 6.7, "mean_absolute_difference_in_changes_between_members_as_percent_of_their_mean_size": 25.5}, "PBEsol against HSE06": {"on_each_member's_sign": {"agree": 2, "disagree": 0}, "on_each_pair's_order": {"agree": 1, "disagree": 0}, "mean_difference": 93.0, "mean_absolute_difference_as_percent_of_the_mean_size": 33.0, "mean_absolute_difference_in_changes_between_members_as_percent_of_their_mean_size": 89.4}}}, {"quantity": "the principal hyperfine coupling of ⁶⁷Zn, for the shell and along the axis where it's largest in HSE06, in MHz", "methods_and_checks": ["These are calculated by DFT in VASP, in HSE06, a dielectric-dependent PBE0, r²SCAN and PBEsol, all at HSE06's static structure, with no spin–orbit coupling. Even in the hybrids, a small isotropic part can be off by tens of per cent or more for that reason, as each record's tests on radicals show. Each cell has one k-point. For the same spin density a coupling goes as 1/S. Against measured couplings, HSE06's median error in size was 7% for nuclei other than transition-metal guests' own, which passed our check, and 39% for those, which missed it: d³ and d⁵ ions were too small, and the d⁷ and d⁸ ions of Co, Ni and Cu too large."], "members": [{"member": "O_i, S = 1/2", "note": "never the lowest charge", "HSE06": -21.2, "DD-PBE0": -21.1, "r²SCAN": -21.2, "PBEsol": -17.3}, {"member": "v_Zn, S = 1/2", "note": "never the lowest charge", "HSE06": -18.0, "DD-PBE0": -17.9, "r²SCAN": -21.2, "PBEsol": -21.6}], "agreement": {"margin": 1.0, "all methods": {"on_each_member's_sign": {"agree": 2, "disagree": 0}, "on_each_pair's_order": {"agree": 0, "disagree": 1}}, "DD-PBE0 against HSE06": {"on_each_member's_sign": {"agree": 2, "disagree": 0}, "on_each_pair's_order": {"agree": 1, "disagree": 0}, "mean_difference": 0.1, "mean_absolute_difference_as_percent_of_the_mean_size": 0.5, "mean_absolute_difference_in_changes_between_members_as_percent_of_their_mean_size": 0.0}, "r²SCAN against HSE06": {"on_each_member's_sign": {"agree": 2, "disagree": 0}, "on_each_pair's_order": {"agree": 0, "disagree": 0, "too_close_to_tell": 1}, "mean_difference": -1.6, "mean_absolute_difference_as_percent_of_the_mean_size": 8.2, "mean_absolute_difference_in_changes_between_members_as_percent_of_their_mean_size": 100.0}, "PBEsol against HSE06": {"on_each_member's_sign": {"agree": 2, "disagree": 0}, "on_each_pair's_order": {"agree": 0, "disagree": 1}, "mean_difference": 0.15, "mean_absolute_difference_as_percent_of_the_mean_size": 19.1, "mean_absolute_difference_in_changes_between_members_as_percent_of_their_mean_size": 234.4}}}]}